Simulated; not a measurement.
{"property": "nucleation of a metal on a surface: a small cluster, flat against heaped", "metal": "Pd", "atoms": 4, "substrate": "monolayer MoSe₂", "series": ["Pd clusters on monolayer MoSe₂, by the number of atoms", "Clusters of 4 atoms on monolayer MoSe₂, by the metal", "Clusters of 4 Pd atoms, by the substrate"], "slab": "It's one free-standing layer. Its cell has 48 atoms.", "method": "Plane-wave PAW DFT, with a dipole correction, a 2×2 k-mesh and 0.03 eV of Gaussian smearing, from which the energies are extrapolated to none. r²SCAN+rVV10 (cutoff 450 eV) chose the structures. PBEsol (420 eV) and rev-vdW-DF2 (420 eV) relaxed those again wherever they give a value, with no wider search. Each of these has its own lattice constant. HSE06+D3(BJ) (420 eV) gives single points on r²SCAN+rVV10's structures. In the DFT code each final energy had a search for lower electronic states with collinear spins, which doesn't try every magnetic order. There is no spin–orbit, zero-point or thermal term, and no vibrations were calculated. The free atom is in each method's lowest state, which needn't be the real atom's.", "search": "The learned potentials PET-MAD-S v1.6.0 and PET-OMat-S v1.0.0 (with D3) and a third one relaxed 450 random, grown and altered starts, and any that split or came within 4.3 Å of its periodic image was dropped. r²SCAN+rVV10 at 450 eV on a 1×1 k-mesh shifted off Γ began to relax 17 of their low structures, and went on with 7, of which 3 had the full settings. A potential also chose some of the relaxations' steps, but every structure here ends on DFT's own forces (at most 0.06 eV/Å, or 0.08 in the other relaxed methods).", "definitions": "A cluster is heaped if an atom sits on top of others, or stands over 1.2 Å above one and clearly further from the slab, so an upright one counts. Any other is called flat, and can be tilted, puckered or even three-dimensional. Either may be a saddle. One under which a bond of the slab has parted counts apart, as reacted. Reactions, alloying and defects weren't searched for. But for their difference, the energies are of the lower of flat and heaped, and a positive binding is a gain.", "known_errors": "This method missed our own marks against measurements. In r²SCAN+rVV10, dimers' binding on metals had a median error of 47% (0.09 eV; always guessing the measured median gives 34%), too strong in 6 of 14, with the right sign in 10 of 11 changes over 0.1 eV. Lone atoms' binding, nearly all on metals, had a median error of 26% (0.53 eV; always guessing the measured median gives 15%), too strong in 21 of 26, with the right sign in 48 of 62 changes over 0.1 eV. Whether the flat cluster of six is the lower gave the observed wetting in 50 of 59 pairs, and wrongly said 'wets' in 9 and 'does not wet' in 0, while guessing that metals alone are wetted gets 50. No nitride, silica or passivated face was among these. A search of twice the effort from another seed, on 25 random pairs of this sort, ended over 0.1 eV lower for 8 of 129 structures and as much higher for 1 (by at most 1.2 eV, or 11% of that one's binding against free atoms). It found 6 forms that the first hadn't, and missed 3. With a denser mesh (and a metal one layer thicker) or a wider sheet, the binding per atom of 12 clusters of four against free atoms moved by at most 0.09 eV (2%). Heaped less flat moved by at most 0.11 eV (10% of its mean size), but for one case whose new search missed the lowest heap, by 2.0 eV.", "doubts": ["Bulk Pd is magnetic in r²SCAN+rVV10, which the real metal isn't."], "energies_eV": {"heaped less flat, for the whole cluster (positive if flat is lower)": {"r²SCAN+rVV10": -0.09, "PBEsol": -0.1, "rev-vdW-DF2": -0.15, "HSE06+D3(BJ)": 0.17}, "binding per atom, against lone adatoms": {"r²SCAN+rVV10": 0.25, "PBEsol": 0.24, "rev-vdW-DF2": 0.26, "HSE06+D3(BJ)": 0.15}, "binding of the last atom, against a lone adatom": {"r²SCAN+rVV10": 0.5, "PBEsol": 0.49, "rev-vdW-DF2": 0.53}, "energy per atom over the bulk metal": {"r²SCAN+rVV10": 1.71, "PBEsol": 1.61, "rev-vdW-DF2": 1.59}, "binding per atom, against free atoms": {"r²SCAN+rVV10": 2.73, "PBEsol": 2.83, "rev-vdW-DF2": 2.43, "HSE06+D3(BJ)": 2.36}, "binding against two clusters, of 2 and 2 atoms": {"r²SCAN+rVV10": 0.82, "PBEsol": 0.79, "rev-vdW-DF2": 0.86, "HSE06+D3(BJ)": 0.49}}, "agreement_on_the_sign": {"heaped less flat, for the whole cluster (positive if flat is lower)": "the methods disagree", "binding per atom, against lone adatoms": "all 4 methods agree"}, "structures_in_r²SCAN+rVV10": {"surface_cell_ang": [[13.22, 0.0], [6.61, 11.44]], "flat": {"shape": "planar", "raised_atoms": 0, "distances_between_neighbours_ang": [2.79, 2.86, 2.87, 2.98, 3.07], "each_atom's_nearest_in_the_slab_ang": ["Se 2.43, Se 2.55, Se 2.63", "Se 2.43, Se 2.59, Se 2.78", "Se 2.36, Se 2.60, Se 2.61", "Se 2.40, Se 2.41, Se 2.57"], "heights_over_the_clean_slab's_highest_atom_but_H_ang": [1.61, 1.71, 1.56, 1.43], "largest_move_of_a_slab_atom_but_H_ang": 0.15, "bader_charge_e": 0.12, "atoms'_Hirshfeld_moments_muB": [0.0, 0.0, 0.0, 0.0], "moment_of_the_cell_muB": 0.0, "highest_filled_and_lowest_empty_level_on_the_mesh_from_the_vacuum_eV": [-4.84, -3.78], "binding_within_the_cluster_lifted_off_and_frozen_eV": 5.05, "binding_of_that_frozen_cluster_to_the_slab_eV": 5.79, "distance_to_its_periodic_image_ang": 9.1, "atoms_from_its_middle_ang": ["Pd -0.77 1.20 0.03", "Pd 0.66 -1.19 0.13", "Pd -2.19 -1.29 -0.02", "Pd 2.29 1.28 -0.15"], "nearest_slab_atoms_ang": ["Se -0.75 -0.49 -1.71", "Se 2.53 -0.64 -1.57", "Se 0.76 2.48 -1.56", "Se 4.18 2.38 -1.50", "Se -4.14 -0.49 -1.55", "Se -2.46 -3.39 -1.55", "Se -2.50 2.38 -1.55", "Se 0.85 -3.38 -1.57", "Mo 2.48 1.40 -3.17", "Mo -2.49 -1.47 -3.25", "Mo -0.83 1.47 -3.28"]}, "heaped": {"shape": "three-dimensional", "raised_atoms": 1, "distances_between_neighbours_ang": [2.62, 2.62, 2.62, 3.04, 3.04, 3.05], "each_atom's_nearest_in_the_slab_ang": ["Se 2.36, Se 2.53, Se 2.53", "Se 2.36, Se 2.53, Se 2.53", "Se 2.36, Se 2.53, Se 2.53", "Se 3.52"], "heights_over_the_clean_slab's_highest_atom_but_H_ang": [1.47, 1.47, 1.47, 3.42], "largest_move_of_a_slab_atom_but_H_ang": 0.11, "bader_charge_e": 0.02, "atoms'_Hirshfeld_moments_muB": [0.0, 0.0, 0.0, 0.0], "moment_of_the_cell_muB": 0.0, "highest_filled_and_lowest_empty_level_on_the_mesh_from_the_vacuum_eV": [-4.79, -3.94], "binding_within_the_cluster_lifted_off_and_frozen_eV": 6.69, "binding_of_that_frozen_cluster_to_the_slab_eV": 4.25, "distance_to_its_periodic_image_ang": 10.2, "atoms_from_its_middle_ang": ["Pd -1.52 -0.88 -0.49", "Pd 0.00 1.76 -0.48", "Pd 1.52 -0.88 -0.49", "Pd 0.00 0.00 1.46"], "nearest_slab_atoms_ang": ["Se 0.00 0.00 -2.06", "Se -3.40 0.04 -1.91", "Se 3.40 0.04 -1.91", "Se -1.67 -2.96 -1.91", "Se 1.67 -2.96 -1.91", "Se 1.73 2.93 -1.91", "Se -1.73 2.93 -1.91", "Mo -1.72 -0.99 -3.58", "Mo 1.72 -0.99 -3.58", "Mo 0.00 1.99 -3.58"]}}, "states_in_HSE06+D3(BJ)": {"flat": {"moment_of_the_cell_muB": 0.0, "highest_filled_and_lowest_empty_level_on_the_mesh_from_the_vacuum_eV": [-5.15, -3.53]}, "heaped": {"moment_of_the_cell_muB": 0.0, "highest_filled_and_lowest_empty_level_on_the_mesh_from_the_vacuum_eV": [-5.13, -3.64]}, "clean slab": {"band_edges_from_the_vacuum_on_a_3x3_mesh_through_Gamma_eV": [-5.72, -3.81]}, "D3's_part_of_heaped_less_flat_which_can_jump_with_coordination_eV": 0.21}, "lone_adatom": {"binding_against_the_free_atom_eV": {"r²SCAN+rVV10": 2.48, "PBEsol": 2.59, "rev-vdW-DF2": 2.17, "HSE06+D3(BJ)": 2.21}, "in_r²SCAN+rVV10": {"each_atom's_nearest_in_the_slab_ang": ["Se 2.42, Se 2.42, Se 2.42"], "heights_over_the_clean_slab's_highest_atom_but_H_ang": [1.34], "largest_move_of_a_slab_atom_but_H_ang": 0.16, "bader_charge_e": 0.07, "atoms'_Hirshfeld_moments_muB": [0.0], "moment_of_the_cell_muB": 0.0, "highest_filled_and_lowest_empty_level_on_the_mesh_from_the_vacuum_eV": [-5.39, -3.68]}}, "free_atom's_unpaired_electrons": {"r²SCAN+rVV10": 0.0, "PBEsol": 0.0, "rev-vdW-DF2": 0.0, "HSE06+D3(BJ)": 0.0}, "bulk_metal_cohesive_energy_eV": {"r²SCAN+rVV10": 4.44, "PBEsol": 4.44, "rev-vdW-DF2": 4.02}, "clean_slab_in_r²SCAN+rVV10": {"band_edges_from_the_vacuum_on_a_3x3_mesh_through_Gamma_eV": [-5.58, -4.01]}, "other_runs": "Those of the lone adatom, the clean slab and the other references are in this pair's record of two atoms, and each smaller cluster's in its own.", "run_times": ["relaxations with a learned potential, and not DFT, 5 runs (52 atoms): 1 to 14 s each on one shared H100.", "search for a cluster's structures on the learned potential PET-MAD-S v1.6.0 (52 atoms): 248 s on 8 vCPUs (AMD EPYC).", "search for a cluster's structures on the learned potential PET-OMat-S v1.0.0 (52 atoms): 296 s on 8 vCPUs (AMD EPYC).", "r²SCAN+rVV10 points of a first look at a cluster, in the DFT code, 10 runs (52 atoms): 11 to 16 s each on one H100.", "r²SCAN+rVV10 points of a first look at a cluster (first steps chosen on PET-MAD-S v1.6.0, corrected to them), in the DFT code, 5 runs (52 atoms): 18 to 24 s each on one H100.", "r²SCAN+rVV10 points of a first look at a cluster (first steps chosen on PET-OMat-S v1.0.0, corrected to them), in the DFT code, 2 runs (52 atoms): 17 to 18 s each on one H100.", "r²SCAN+rVV10 points that relax a cluster (first steps chosen on PET-MAD-S v1.6.0, corrected to them), in the DFT code, 4 runs (52 atoms): 15 to 24 s each on one H100.", "r²SCAN+rVV10 points that relax a cluster (first steps chosen on PET-OMat-S v1.0.0, corrected to them), in the DFT code (52 atoms): 14 s on one H100.", "r²SCAN+rVV10 points that relax a cluster, in the DFT code, 2 runs (52 atoms): 9 to 10 s each on one H100.", "r²SCAN+rVV10 points that relax a cluster, with the search for lower states (first steps chosen on PET-MAD-S v1.6.0, corrected to them), in the DFT code, 2 runs (52 atoms): 31 to 40 s each on one H100.", "r²SCAN+rVV10 points that relax a cluster, with the search for lower states, in the DFT code (52 atoms): 24 s on one H100.", "PBEsol points that relax a cluster, with the search for lower states (first steps chosen on PET-MAD-S v1.6.0, corrected to them), in the DFT code, 2 runs (52 atoms): 22 to 27 s each on one H100.", "rev-vdW-DF2 points that relax a cluster, with the search for lower states (first steps chosen on PET-MAD-S v1.6.0, corrected to them), in the DFT code, 2 runs (52 atoms): 25 to 33 s each on one H100.", "HSE06+D3(BJ) single point of a cluster on its slab, with the search for lower states, in the DFT code, 2 runs (52 atoms): 48 to 49 s each on one H100.", "r²SCAN+rVV10 single points of a cluster lifted off its slab, with the search for lower states, in the DFT code, 2 runs (4 atoms): 12 to 13 s each on one H100."]}